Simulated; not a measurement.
{"material": "P-62m Yb₃Si₅(10-10) on P6₃mc BeO(10-10)", "family": "metals on semiconductors and insulators", "design": {"substrate": "BeO", "film": "Yb3Si5", "fit": 1}, "method": "One abrupt interface between two stoichiometric slabs in vacuum, at 0 K, with the film strained to the substrate. Indices are on the axes of each space group's standard setting. Each crystal was relaxed beforehand in r²SCAN+rVV10 in VASP. The learned potential PET-MAD ranked its faces and endings, and with D3 chose the arrangement, and but for magnetic metals and some other magnets set the film's thinning and inner displacements and each slab's far face, which DFT holds as they are. r²SCAN+rVV10 in our DFT code (PAW, 480 eV, dipole correction) relaxed up to 6 Å on each side of the interface, and the same atoms of each slab alone, for up to three pairs of endings. The values are those of the pair with the highest work of separation less the cost of its two cuts, which is the potential's less what the bare slabs gain in DFT. Band edges are those of the unstrained bulk crystals in HSE06, plus any spin–orbit shift from r²SCAN in VASP, lined up by the atoms' potentials in each slab's middle, and followed to the interface along any field there.", "check_against_measurements": {"summary": "The barriers were compared with published measurements on 249 pairs, whatever face was measured and with a pair's two barriers related by its measured gap, and were 0.45 eV off for electrons and 0.53 for holes (root mean square), with the largest misses on wide gaps. Their differences between two substrates under one metal beat predicting none, though for electrons only narrowly without the gaps of over 5 eV, but those between two metals on one substrate didn't: they were 0.44 eV off against 0.38, though 70% of those measured at 0.2 eV or more had the right sign. The works were compared with those of 62 pairs, mostly from liquid drops on ceramics or glass and then raised by 28% (the median by which the solid metals' calculated surface energies exceed their liquids' measured surface tensions), and were 0.76 J/m² too high on average, most of all on nitrides, SiC and diamond, and their differences were worse than predicting none (1.04 against 0.54 J/m²). The dipole is unchecked. Where two metals' barriers were calculated to differ by 0.65 eV or more, the measured difference was typically a third of that, so a ranking of metals is the calculation's, and may not hold in real contacts. The 25 electron barriers that were calculated at 0.6 eV or less, with 1.5 eV or more for holes, were 0.5 eV too low on average. About a fifth of the library was added after this comparison: most of its magnets, ordered alloys and semimetals, every crystal of over 24 atoms, and those with Pr, Nd or a noble gas. Eleven electron barriers with those metals, seven of them Cr's, were then 0.77 eV off, or 0.43 without Cr on BN, which was 2.2 eV too low. Three more were stopped unfinished.", "properties": {"electron barrier": {"bar": "missed, with an error in a change of substrate of 0.63 eV, against a bar of 0.40 and 1.31 for predicting no change", "least_change_taken_as_resolved": "0.65 eV"}, "hole barrier": {"bar": "missed, with an error in a change of substrate of 0.80 eV, against a bar of 0.40 and 1.71 for predicting no change", "least_change_taken_as_resolved": "0.8 eV"}}, "failed": {"a barrier's change between two metals on one substrate": "an error of 0.44 eV, against a bar of 0.40 and 0.38 for predicting no change", "work of separation": "an error in a change of 1.04 J/m², against a bar of 0.45 and 0.54 for predicting no change"}}, "warnings": ["Nothing tests how far the two crystals would react in time, or whether this interface could be grown. Other faces, endings or oxygen contents can give very different values."], "caution": "Some of these results are doubtful; see the notes after them.", "substrate": {"formula": "BeO", "space_group": "P6_3mc", "lattice_lengths_A": [2.689, 2.689, 4.366], "face": "(10-10)", "cells_in_the_ending": 1, "outer_planes_before_relaxing": "BeO, BeO at 0.8 Å, BeO at 2.3 Å", "on_the_relaxed_bare_face": "each element's outermost atom lies at a depth of 0.0 Å for O and 0.2 Å for Be", "hse06_gap_eV": 9.59, "r2scan_rvv10_gap_without_spin_orbit_coupling_eV": 8.51, "spin_orbit_coupling_included": false, "bare_ionisation_energy_eV": 8.48, "bare_electron_affinity_eV": -1.11}, "film": {"formula": "Yb3Si5", "space_group": "P-62m", "lattice_lengths_A": [6.852, 6.852, 4.198], "face": "(10-10)", "cells_in_the_ending": 1, "outer_planes_before_relaxing": "YbSi, YbSi₂ at 2.0 Å", "on_the_relaxed_bare_face": "each element's outermost atom lies at a depth of 0.0 Å for Si and 0.1 Å for Yb", "note": "The lattice lengths are the unstrained crystal's, and the bare levels the strained film's.", "bare_work_function_eV": 3.49}, "fit": "2 cells of Yb₃Si₅(10-10) on 5 of BeO(10-10), with [0001] along [0001], in 58.7 Å² and 172 atoms; the film is strained by +4.0% and −1.9% in the plane and −1.4% along its normal", "values": {"electron_barrier_eV": 4.74, "hole_barrier_eV": 4.86, "work_of_separation_J_per_m2": 1.17, "shortest_distance_across_A": 2.33, "interface_dipole_eV": -0.13}, "standard_errors": {}, "definitions": {"electron_barrier_eV": "The substrate's conduction edge less the Fermi level.", "hole_barrier_eV": "The Fermi level less the substrate's valence edge.", "work_of_separation_J_per_m2": "The energy to part the interface into two relaxed slabs, with the film still strained.", "shortest_distance_across_A": "The shortest distance between an atom of the substrate and one of the film.", "interface_dipole_eV": "How far joining raises the film's levels against the substrate's, from where a common vacuum level puts them."}, "search": ["the learned potential PET-MAD, with D3's dispersion, relaxed 32 placings of 2 pairs of endings, and has a work of separation of 1.23 J/m² for this one", "BeO ends, before relaxing and in one cell of its face, in BeO, BeO at 0.8 Å, BeO at 2.3 Å", "Yb₃Si₅ ends, before relaxing and in one cell of its face, in YbSi, YbSi₂ at 2.0 Å", "the potential has no spin, and was given Ca in place of Yb"], "other_endings": ["in the same DFT with Yb₃Si₅ ending in YbSi₂, YbSi₂ at 2.1 Å, which ranks 0.14 J/m² behind: electron barrier 5.39 eV, hole barrier 4.20 eV, dipole −0.06 eV and work of separation 1.05 J/m², with a bare work function of 4.22 eV for Yb₃Si₅ and Yb–O nearest across (its joined cell's furthest atom, of Yb, moved 0.35 Å)"], "bonding": "shortest distance across 2.33 Å (Yb–O, the film's atom first); contacts within 1.17 times their covalent radii and 0.7 Å of both atoms' shortest: Yb–O 6.8 per nm² at 2.33–2.59 Å, Yb–Be 5.1 per nm² at 2.86–2.95 Å", "structure": {"cell_A": [[0.0, 4.366, 0.0], [-13.443, 0.0, 0.0], [0.0, 0.0, 40.32]], "symbols": "Be O Be O Be O Be O Be O Be O Be O Be O Be O Be O Be O Be O Be O Be O Be O Be O Be O Be O Be O Be O Be O Be O Be O Be O Be O Be O Be O Be O Be O Be O Be O Be O Be O Be O Be O Be O Be O Be O Be O Be O Be O Be O Be O Be O Be O Be O Be O Be O Be O Be O Be O Be O Be O Be O Be O Be O Be O Be O Be O Be O Be O Be O Be O Be O Be O Be O Be O Be O Be O Be O Si Si Yb Yb Si Si Yb Si Si Si Yb Yb Si Si Yb Si Si Si Yb Yb Si Si Yb Si Si Si Yb Yb Si Si Yb Si", "substrate_atoms": 140, "positions_from_the_learned_potential_A": [[-8.07, 4.23, 7.08], [-8.07, 2.74, 6.85], [-9.41, 2.2, 7.49], [-9.41, 0.54, 7.55], [-9.41, 4.35, 9.18], [-9.41, 2.72, 9.15], [-8.07, 2.19, 9.9], [-8.07, 0.54, 9.9], [-8.07, 4.37, 11.46], [-8.07, 2.72, 11.46], [-9.41, 2.18, 12.23], [-9.41, 0.53, 12.23], [-9.41, 4.37, 13.79], [-9.41, 2.72, 13.79], [-8.07, 2.18, 14.56], [-8.07, 0.53, 14.56], [-8.07, 4.37, 16.12], [-8.07, 2.72, 16.12], [-9.41, 2.18, 16.89], [-9.41, 0.53, 16.89], [-9.42, 0.01, 18.43], [-9.41, 2.72, 18.46], [-10.75, 2.17, 19.18], [-10.76, 0.54, 19.25], [-8.08, 0.02, 20.74], [-8.07, 2.73, 20.85], [-9.46, 2.11, 21.53], [-9.37, 0.55, 21.52], [-5.38, 4.23, 7.08], [-5.38, 2.74, 6.85], [-6.72, 2.2, 7.49], [-6.72, 0.54, 7.55], [-6.72, 4.35, 9.18], [-6.72, 2.72, 9.15], [-5.38, 2.19, 9.9], [-5.38, 0.54, 9.9], [-5.38, 4.37, 11.46], [-5.38, 2.72, 11.46], [-6.72, 2.18, 12.23], [-6.72, 0.53, 12.23], [-6.72, 4.37, 13.79], [-6.72, 2.72, 13.79], [-5.38, 2.18, 14.56], [-5.38, 0.53, 14.56], [-5.38, 4.37, 16.12], [-5.38, 2.72, 16.12], [-6.72, 2.18, 16.89], [-6.72, 0.53, 16.89], [-6.71, 0.01, 18.43], [-6.73, 2.72, 18.47], [-8.08, 2.17, 19.17], [-8.06, 0.54, 19.21], [-5.35, 0.02, 20.84], [-5.37, 2.73, 20.82], [-6.71, 2.06, 21.22], [-6.74, 0.57, 21.55], [-2.69, 4.23, 7.08], [-2.69, 2.74, 6.85], [-4.03, 2.2, 7.49], [-4.04, 0.54, 7.55], [-4.03, 4.35, 9.18], [-4.03, 2.72, 9.15], [-2.69, 2.19, 9.9], [-2.69, 0.54, 9.9], [-2.69, 4.37, 11.46], [-2.69, 2.72, 11.46], [-4.03, 2.18, 12.23], [-4.03, 0.53, 12.23], [-4.03, 4.37, 13.79], [-4.03, 2.72, 13.79], [-2.69, 2.18, 14.56], [-2.69, 0.53, 14.56], [-2.69, 4.37, 16.12], [-2.69, 2.72, 16.12], [-4.03, 2.18, 16.89], [-4.03, 0.53, 16.89], [-4.03, 0.01, 18.43], [-4.04, 2.72, 18.45], [-5.36, 2.17, 19.16], [-5.39, 0.54, 19.23], [-2.69, 0.02, 20.8], [-2.7, 2.73, 20.73], [-4.0, 2.07, 21.34], [-4.03, 0.57, 21.49], [-0.0, 4.23, 7.08], [-0.0, 2.74, 6.85], [-1.35, 2.2, 7.49], [-1.35, 0.54, 7.55], [-1.34, 4.35, 9.18], [-1.35, 2.72, 9.15], [-0.0, 2.19, 9.9], [-0.0, 0.54, 9.9], [-0.0, 4.37, 11.46], [-0.0, 2.72, 11.46], [-1.34, 2.18, 12.23], [-1.34, 0.53, 12.23], [-1.34, 4.37, 13.79], [-1.34, 2.72, 13.79], [-0.0, 2.18, 14.56], [-0.0, 0.53, 14.56], [-0.0, 4.37, 16.12], [-0.0, 2.72, 16.12], [-1.34, 2.18, 16.89], [-1.34, 0.53, 16.89], [-1.36, 0.01, 18.42], [-1.34, 2.72, 18.44], [-2.68, 2.17, 19.17], [-2.69, 0.54, 19.19], [-0.01, 0.02, 20.72], [-0.01, 2.73, 20.81], [-1.4, 2.13, 21.47], [-1.31, 0.56, 21.46], [-10.76, 4.23, 7.08], [-10.76, 2.74, 6.85], [-12.1, 2.2, 7.49], [-12.1, 0.54, 7.55], [-12.1, 4.35, 9.18], [-12.1, 2.72, 9.15], [-10.76, 2.19, 9.9], [-10.75, 0.54, 9.9], [-10.75, 4.37, 11.46], [-10.75, 2.72, 11.46], [-12.1, 2.18, 12.23], [-12.1, 0.53, 12.23], [-12.1, 4.37, 13.79], [-12.1, 2.72, 13.79], [-10.75, 2.18, 14.56], [-10.75, 0.53, 14.56], [-10.75, 4.37, 16.12], [-10.75, 2.72, 16.12], [-12.1, 2.18, 16.89], [-12.1, 0.53, 16.89], [-12.09, 0.0, 18.43], [-12.09, 2.72, 18.46], [-0.02, 2.17, 19.16], [-13.43, 0.54, 19.19], [-10.75, 0.01, 20.87], [-10.76, 2.72, 20.81], [-12.11, 2.06, 21.24], [-12.13, 0.56, 21.57], [-5.98, 2.49, 33.47], [-8.3, 2.49, 33.43], [-10.48, 0.31, 33.46], [-7.12, 0.3, 31.46], [-4.88, 2.49, 31.41], [-9.27, 2.49, 31.3], [-10.49, 0.3, 29.44], [-6.19, 2.49, 29.44], [-9.11, 2.49, 27.94], [-11.47, 2.49, 27.59], [-7.05, 0.31, 27.44], [-10.4, 0.3, 25.98], [-8.41, 2.48, 25.68], [-6.11, 2.51, 25.26], [-7.93, 0.28, 23.51], [-10.05, 2.5, 24.03], [-12.7, 2.49, 33.47], [-1.58, 2.49, 33.43], [-3.76, 0.31, 33.46], [-0.4, 0.3, 31.46], [-11.6, 2.49, 31.41], [-2.54, 2.49, 31.3], [-3.77, 0.3, 29.44], [-12.91, 2.49, 29.44], [-2.53, 2.48, 27.63], [-4.89, 2.51, 27.37], [-0.31, 0.3, 27.48], [-3.83, 0.33, 25.23], [-1.39, 2.48, 25.56], [-12.31, 2.48, 25.34], [-0.21, 0.3, 23.49], [-2.41, 2.55, 23.61]], "relaxed_positions_A": [[-8.07, 4.23, 7.08], [-8.07, 2.74, 6.85], [-9.41, 2.2, 7.49], [-9.41, 0.54, 7.55], [-9.41, 4.35, 9.18], [-9.41, 2.72, 9.15], [-8.07, 2.19, 9.9], [-8.07, 0.54, 9.9], [-8.07, 4.37, 11.46], [-8.07, 2.72, 11.46], [-9.41, 2.18, 12.23], [-9.41, 0.53, 12.23], [-9.41, 4.37, 13.79], [-9.41, 2.72, 13.79], [-8.07, 2.18, 14.56], [-8.07, 0.53, 14.56], [-8.07, 4.37, 16.12], [-8.07, 2.72, 16.12], [-9.41, 2.18, 16.89], [-9.41, 0.53, 16.89], [-9.43, 0.01, 18.46], [-9.41, 2.72, 18.45], [-10.75, 2.17, 19.22], [-10.76, 0.53, 19.24], [-8.08, 0.01, 20.75], [-8.07, 2.72, 20.82], [-9.44, 2.11, 21.58], [-9.36, 0.54, 21.51], [-5.38, 4.23, 7.08], [-5.38, 2.74, 6.85], [-6.72, 2.2, 7.49], [-6.72, 0.54, 7.55], [-6.72, 4.35, 9.18], [-6.72, 2.72, 9.15], [-5.38, 2.19, 9.9], [-5.38, 0.54, 9.9], [-5.38, 4.37, 11.46], [-5.38, 2.72, 11.46], [-6.72, 2.18, 12.23], [-6.72, 0.53, 12.23], [-6.72, 4.37, 13.79], [-6.72, 2.72, 13.79], [-5.38, 2.18, 14.56], [-5.38, 0.53, 14.56], [-5.38, 4.37, 16.12], [-5.38, 2.72, 16.12], [-6.72, 2.18, 16.89], [-6.72, 0.53, 16.89], [-6.71, 0.0, 18.45], [-6.72, 2.72, 18.46], [-8.08, 2.17, 19.2], [-8.06, 0.54, 19.2], [-5.35, 0.01, 20.87], [-5.37, 2.72, 20.83], [-6.71, 2.08, 21.3], [-6.75, 0.56, 21.55], [-2.69, 4.23, 7.08], [-2.69, 2.74, 6.85], [-4.03, 2.2, 7.49], [-4.04, 0.54, 7.55], [-4.03, 4.35, 9.18], [-4.03, 2.72, 9.15], [-2.69, 2.19, 9.9], [-2.69, 0.54, 9.9], [-2.69, 4.37, 11.46], [-2.69, 2.72, 11.46], [-4.03, 2.18, 12.23], [-4.03, 0.53, 12.23], [-4.03, 4.37, 13.79], [-4.03, 2.72, 13.79], [-2.69, 2.18, 14.56], [-2.69, 0.53, 14.56], [-2.69, 4.37, 16.12], [-2.69, 2.72, 16.12], [-4.03, 2.18, 16.89], [-4.03, 0.53, 16.89], [-4.03, 0.01, 18.46], [-4.04, 2.72, 18.44], [-5.36, 2.17, 19.2], [-5.39, 0.54, 19.23], [-2.7, 0.01, 20.82], [-2.7, 2.73, 20.72], [-3.99, 2.09, 21.43], [-4.03, 0.56, 21.48], [-0.0, 4.23, 7.08], [-0.0, 2.74, 6.85], [-1.35, 2.2, 7.49], [-1.35, 0.54, 7.55], [-1.34, 4.35, 9.18], [-1.35, 2.72, 9.15], [-0.0, 2.19, 9.9], [0.0, 0.54, 9.9], [0.0, 4.37, 11.46], [0.0, 2.72, 11.46], [-1.34, 2.18, 12.23], [-1.34, 0.53, 12.23], [-1.34, 4.37, 13.79], [-1.34, 2.72, 13.79], [0.0, 2.18, 14.56], [0.0, 0.53, 14.56], [0.0, 4.37, 16.12], [0.0, 2.72, 16.12], [-1.34, 2.18, 16.89], [-1.34, 0.53, 16.89], [-1.35, 0.01, 18.44], [-1.34, 2.72, 18.44], [-2.69, 2.17, 19.19], [-2.69, 0.54, 19.19], [-0.0, 0.01, 20.75], [-0.0, 2.73, 20.8], [-1.41, 2.14, 21.5], [-1.31, 0.56, 21.47], [-10.76, 4.23, 7.08], [-10.76, 2.74, 6.85], [-12.1, 2.2, 7.49], [-12.1, 0.54, 7.55], [-12.1, 4.35, 9.18], [-12.1, 2.72, 9.15], [-10.76, 2.19, 9.9], [-10.75, 0.54, 9.9], [-10.75, 4.37, 11.46], [-10.75, 2.72, 11.46], [-12.1, 2.18, 12.23], [-12.1, 0.53, 12.23], [-12.1, 4.37, 13.79], [-12.1, 2.72, 13.79], [-10.75, 2.18, 14.56], [-10.75, 0.53, 14.56], [-10.75, 4.37, 16.12], [-10.75, 2.72, 16.12], [-12.1, 2.18, 16.89], [-12.1, 0.53, 16.89], [-12.09, 0.0, 18.45], [-12.1, 2.71, 18.45], [-0.01, 2.18, 19.2], [-13.43, 0.54, 19.19], [-10.75, 0.0, 20.91], [-10.77, 2.71, 20.81], [-12.11, 2.07, 21.33], [-12.15, 0.56, 21.58], [-6.12, 2.51, 33.24], [-8.44, 2.52, 33.2], [-10.62, 0.33, 33.23], [-7.26, 0.33, 31.24], [-5.02, 2.52, 31.18], [-9.4, 2.51, 31.07], [-10.63, 0.33, 29.21], [-6.33, 2.51, 29.21], [-9.08, 2.51, 27.92], [-11.5, 2.51, 27.41], [-7.02, 0.33, 27.23], [-10.37, 0.33, 25.87], [-8.33, 2.5, 25.64], [-6.04, 2.52, 25.07], [-7.9, 0.32, 23.59], [-9.97, 2.54, 23.97], [-12.84, 2.51, 33.24], [-1.72, 2.52, 33.2], [-3.9, 0.33, 33.23], [-0.54, 0.33, 31.24], [-11.74, 2.52, 31.18], [-2.68, 2.51, 31.07], [-3.91, 0.33, 29.21], [-13.05, 2.51, 29.21], [-2.52, 2.51, 27.67], [-4.88, 2.51, 27.24], [-0.28, 0.32, 27.27], [-3.73, 0.34, 25.34], [-1.35, 2.49, 25.59], [-12.32, 2.5, 25.11], [-0.34, 0.33, 23.57], [-2.46, 2.57, 23.65]], "largest_force_eV_per_A": 0.039}, "notes_on_the_results": {"known_limit": "Against measurements of liquid metals on crystals with a gap, this method's works of separation did worse than predicting no change. They are those of ideal, clean faces, and can be many times the measured ones, above all on diamond, SiC and nitrides. ", "warnings": ["In the joined cell, through much of the slab of Yb₃Si₅, some distances between neighbours have changed by about 0.4 Å beyond any strain, so it may no longer have the structure that is named."]}, "run_times": ["structure search with the learned potential PET-MAD and D3 (172 atoms): 514 s on 16 vCPUs (AMD EPYC).", "r²SCAN+rVV10 potentials and edges of a bulk crystal in our DFT code (4 atoms): 3 s on 16 vCPUs (AMD EPYC).", "HSE06 band edges of a bulk crystal in our DFT code (4 atoms): 4 s on 16 vCPUs (AMD EPYC).", "r²SCAN+rVV10 relaxation of a slab in our DFT code, 4 runs (32 to 172 atoms): 169 to 2,176 s each on 16 vCPUs (AMD EPYC, Intel Xeon).", "r²SCAN+rVV10 single point of a slab in our DFT code, 4 runs (32 to 172 atoms): 134 to 1,634 s each on 16 vCPUs (AMD EPYC, Intel Xeon).", "r²SCAN+rVV10 relaxation of a slab in our DFT code (140 atoms): 93 s on 16 vCPUs (AMD EPYC).", "r²SCAN+rVV10 single point of a slab in our DFT code (140 atoms): 101 s on 16 vCPUs (AMD EPYC)."]}